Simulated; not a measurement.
{"series": "Local modes of O_As–Si_Al in zinc-blende AlAs, by charge", "what_changes": "the charge", "about": "These values are gathered from the members' own records, and the series may have further members that aren't given here. A pair of members is compared in the methods that have both. The methods disagree on it if two put it in opposite orders, each by more than any stated margin, and it's otherwise too close to tell if one is within that margin. Signs are counted likewise. A percentage is null where the mean size is within the margin. Agreement between methods doesn't show that they're right.", "quantities": [{"quantity": "the harmonic wavenumber of the highest local vibrational mode of the defect's light atoms and their neighbours, in cm⁻¹", "methods_and_checks": ["Plane-wave PAW DFT in VASP, by finite displacements, in cells of 64 to 224 sites. Each method relaxes the defect itself, on one fixed lattice. A mode counts as local only outside the host's phonon bands, so a defect with none may still vibrate faster than one whose mode lies in a gap between them. Another method's value is for the mode that is highest in r²SCAN, though it may not be that method's own highest. It's r²SCAN's value times their ratio, which may be from a smaller cell or fewer k-points. A small v is a vacancy. For modes of heavier atoms, r²SCAN passed a check against 45 measured lines in semiconductors, with none in an oxide. It found no mode for one. Its harmonic values of the rest were 2.0% off on average and 9% at worst, and its changes between defects in one host were 8% off, with the right sign in 269 of the 270 that were over 3%. HSE06 was about 2% off, and PBEsol and RPBE 3 to 4% too low."], "members": [{"member": "0", "note": "In r²SCAN it lies 24% above the host's phonon bands. The light atom with the largest share is O (74%), which is nearest to Al at 1.90 Å and Al at 1.90 Å.", "r²SCAN": 502.0, "HSE06": 498.0, "PBEsol": 499.0, "RPBE": 494.0}, {"member": "+1", "note": "In r²SCAN it lies 19% above the host's phonon bands. The light atom with the largest share is O (75%), which is nearest to Al at 1.92 Å and Al at 1.92 Å.", "r²SCAN": 479.0, "HSE06": 481.0, "PBEsol": 481.0, "RPBE": 475.0}], "agreement": {"margin": 10.0, "all methods": {"on_each_member's_sign": {"agree": 2, "disagree": 0}, "on_each_pair's_order": {"agree": 1, "disagree": 0}}, "HSE06 against r²SCAN": {"on_each_member's_sign": {"agree": 2, "disagree": 0}, "on_each_pair's_order": {"agree": 1, "disagree": 0}, "mean_difference": -1.0, "mean_absolute_difference_as_percent_of_the_mean_size": 0.6, "mean_absolute_difference_in_changes_between_members_as_percent_of_their_mean_size": 26.1}, "PBEsol against r²SCAN": {"on_each_member's_sign": {"agree": 2, "disagree": 0}, "on_each_pair's_order": {"agree": 1, "disagree": 0}, "mean_difference": -0.5, "mean_absolute_difference_as_percent_of_the_mean_size": 0.5, "mean_absolute_difference_in_changes_between_members_as_percent_of_their_mean_size": 21.7}, "RPBE against r²SCAN": {"on_each_member's_sign": {"agree": 2, "disagree": 0}, "on_each_pair's_order": {"agree": 1, "disagree": 0}, "mean_difference": -6.0, "mean_absolute_difference_as_percent_of_the_mean_size": 1.2, "mean_absolute_difference_in_changes_between_members_as_percent_of_their_mean_size": 17.4}}}]}